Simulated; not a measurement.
{"formula": "CsLi2Br3", "space_group": "Pbcn", "property": "effective masses", "method": {"name": "r²SCAN+rVV10 without spin–orbit coupling or phonons, as the bare bands' conductivity masses, averaged over each edge's carriers at 300 K", "program": "The DFT code and BoltzTraP2 26.3.1", "known_error": "In our tests against HSE06 with spin–orbit coupling, r²SCAN's mean masses were 8% off for the electrons of 12 semiconductors and 13% off for the holes of nine, which were mostly too light."}, "notes": ["A carrier's mass is the harmonic mean over directions.", "The distance to the next band is the least at one k-point, among the states within 0.1 eV of the edge.", "Spin–orbit coupling splits a degenerate valence top, and can make the holes' density-of-states mass lighter.", "Values are capped at 50 mₑ. A heavier mass is only rough, and the interpolation's noise can make it far too light.", "Coordinates of k are in the reciprocal axes of the conventional cell.", "The remaining notes are on the crystal's structure and ground state.", "The gap of a halide in r²SCAN+rVV10 is typically 25 to 35% too narrow, by our tests."], "structure": {"cell": {"a": 13.015, "b": 7.729, "c": 7.163}, "sites": [["Cs", "4c", 0, 0.1937, 0.25], ["Li", "8d", 0.1875, 0.3514, 0.7322], ["Br", "4c", 0, 0.6773, 0.25], ["Br", "8d", 0.2378, 0.0941, 0.5465]], "relaxed_in": "r²SCAN+rVV10", "starting_structure": "a guess, made by putting other elements into another crystal's structure, and relaxing or resizing it with learned potentials"}, "values": {"electron_mass_mₑ": 0.37, "electron_masses_by_direction_mₑ": {"along b": 0.36, "along a": 0.36, "along c": 0.38}, "electron_density_of_states_mass_mₑ": 0.37, "effective_density_of_conduction_states_at_300_K_per_cm3": 5.5e+18, "conduction_bottom_at": "Γ", "distance_to_the_next_conduction_band_eV": 0.86, "hole_mass_mₑ": 1.9, "hole_masses_by_direction_mₑ": {"along b": 0.74, "along c": 5.0, "along a": "over 50"}, "hole_density_of_states_mass_mₑ": 5.2, "effective_density_of_valence_states_at_300_K_per_cm3": 3e+20, "valence_top_at": "zone-boundary point k = (0.5, 0, 0)", "distance_to_the_next_valence_band_eV": 0.0}, "ground_state": {"method": "r²SCAN+rVV10", "program": "dft", "energy_above_hull_meV_per_atom": 7, "magnetic_order": "none"}, "notes_on_the_results": {"notes": ["The valence band comes within 0.02 eV of its top at Γ too.", "Holes, whose edge lies at the zone-boundary point k = (0.5, 0, 0): 0.74 mₑ along b, 4.96 along c and 84 along a, with a harmonic mean of 1.91. Their band comes within 0.02 eV of that edge at Γ, where the gap counts as direct. Their density-of-states mass, with all bands and valleys, is 5.18 mₑ. Two bands meet at the edge, to within 5 meV."]}, "run_times": {"this_property": ["r²SCAN+rVV10 single point with band energies, 6 runs (24 atoms, 18 k-points): from 5 s (bands at 24 k-points) to 65 s (bands at 320 k-points) on 16 vCPUs, summing to 3.0 min.", "r²SCAN+rVV10 single point with band energies (24 atoms, 18 k-points, bands at 1 k-point): 36 s on 4 vCPUs (Intel Xeon).", "BoltzTraP2, band interpolation and Boltzmann transport (24 atoms, 15 bands, 348 irreducible k-points): 9 s on 4 vCPUs (AMD EPYC).", "Together these used 51 vCPU-minutes."]}}